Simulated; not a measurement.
{"material": "P4₂/mnm ZnSb₂O₆(101) on F-43m BeS(110)", "family": "junctions of semiconductors and insulators", "design": {"substrate": "BeS", "film": "ZnSb2O6", "fit": 1}, "method": "One abrupt interface between two stoichiometric slabs in vacuum, at 0 K, with the film strained to the substrate. Indices are on the axes of each space group's standard setting. Each crystal was relaxed beforehand in r²SCAN+rVV10 in VASP. The learned potential PET-MAD ranked its faces and endings, and with D3 chose the arrangement, and but for magnetic metals and some other magnets set the film's thinning and inner displacements and each slab's far face, which DFT holds as they are. r²SCAN+rVV10 in our DFT code (PAW, 480 eV, dipole correction) relaxed up to 6 Å on each side of the interface, and the same atoms of each slab alone, for up to three pairs of endings. The values are those of the pair with the highest work of separation less the cost of its two cuts, which is the potential's less what the bare slabs gain in DFT. Band edges are those of the unstrained bulk crystals in HSE06, plus any spin–orbit shift from r²SCAN in VASP, lined up by the atoms' potentials in each slab's middle, and followed to the interface along any field there.", "check_against_measurements": {"summary": "The valence offsets were compared with published measurements on 103 pairs, whatever face was measured, and the conduction offsets on 40, many of them derived from measured gaps. They were 0.91 and 0.93 eV off (root mean square). Half of the valence offsets were within 0.38 eV, but 19 missed by over 1 eV, and the worst by 3.9 eV. Sorted afterwards, those with a face that is said to be made neutral by a partly filled plane, or with a warning of a field, did no better than predicting no change, and those with a gap of over 6 eV were about 1.2 eV off. The work and the dipole are unchecked. About a fifth of the library was added after this comparison: most of its magnets, ordered alloys and semimetals, every crystal of over 24 atoms, and those with Pr, Nd or a noble gas.", "properties": {"valence offset": {"bar": "missed, with a mean error in a change of 0.92 eV, against a bar of 0.35 and 1.76 for predicting no change", "least_change_taken_as_resolved": "0.95 eV"}, "conduction offset": {"bar": "missed, with a mean error in a change of 0.70 eV, against a bar of 0.35 and 1.42 for predicting no change", "least_change_taken_as_resolved": "0.95 eV"}}}, "known_limit": "Our DFT code often warns that a k-mesh, which is shifted off Γ, lacks the crystal's symmetry. For 107 bulk crystals with that warning, the HSE06 gaps were within 0.1 eV of VASP's. Its effect on the slabs is untested.", "warnings": ["Nothing tests how far the two crystals would react in time, or whether this interface could be grown. Other faces, endings or oxygen contents can give very different values."], "caution": "Some of these results are doubtful; see the notes after them.", "substrate": {"formula": "BeS", "space_group": "F-43m", "lattice_lengths_A": [4.865, 4.865, 4.865], "face": "(110)", "cells_in_the_ending": 1, "outer_planes_before_relaxing": "BeS, BeS at 1.7 Å", "on_the_relaxed_bare_face": "each element's outermost atom lies at a depth of 0.0 Å for S and 0.5 Å for Be", "hse06_gap_eV": 4.08, "r2scan_rvv10_gap_without_spin_orbit_coupling_eV": 3.53, "spin_orbit_coupling_included": false, "bare_ionisation_energy_eV": 7.18, "bare_electron_affinity_eV": 3.1}, "film": {"formula": "ZnSb2O6", "space_group": "P4_2/mnm", "lattice_lengths_A": [4.668, 4.668, 9.299], "face": "(101)", "cells_in_the_ending": 1, "outer_planes_before_relaxing": "ZnO₂, Sb₂O₄ at 1.5 Å, Sb₂O₄ at 2.9 Å (the cut goes through a plane of Zn₂O₄, and leaves it partly filled, with ZnO₂)", "on_the_relaxed_bare_face": "each element's outermost atom lies at a depth of 0.0 Å for O, 0.5 Å for Zn and 1.6 Å for Sb", "note": "The lattice lengths are the unstrained crystal's, and the bare levels the strained film's.", "hse06_gap_eV": 2.81, "r2scan_rvv10_gap_without_spin_orbit_coupling_eV": 1.65, "spin_orbit_coupling_included": true, "bare_ionisation_energy_eV": 9.12, "bare_electron_affinity_eV": 6.31}, "fit": "1 cell of ZnSb₂O₆(101) on 3 of BeS(110), with [010] along [001], in 50.2 Å² and 156 atoms; the film is strained by +4.2% and −0.8% in the plane and −1.9% along its normal", "values": {"valence_offset_eV": -1.95, "conduction_offset_eV": -3.22, "work_of_separation_J_per_m2": 1.26, "shortest_distance_across_A": 1.58, "interface_dipole_eV": -0.01, "alignment": "staggered (type II), with the lower conduction edge in ZnSb₂O₆ and the higher valence edge in BeS"}, "standard_errors": {}, "definitions": {"valence_offset_eV": "The film's valence edge less the substrate's.", "conduction_offset_eV": "The film's conduction edge less the substrate's.", "work_of_separation_J_per_m2": "The energy to part the interface into two relaxed slabs, with the film still strained.", "shortest_distance_across_A": "The shortest distance between an atom of the substrate and one of the film.", "interface_dipole_eV": "How far joining raises the film's levels against the substrate's, from where a common vacuum level puts them."}, "search": ["the learned potential PET-MAD, with D3's dispersion, relaxed 32 placings, and has a work of separation of 1.31 J/m² for this one", "BeS ends, before relaxing and in one cell of its face, in BeS, BeS at 1.7 Å", "ZnSb₂O₆ ends, before relaxing and in one cell of its face, in ZnO₂, Sb₂O₄ at 1.5 Å, Sb₂O₄ at 2.9 Å (the cut goes through a plane of Zn₂O₄, and leaves it partly filled, with ZnO₂)"], "other_endings": [], "bonding": "shortest distance across 1.58 Å (O–Be, the film's atom first); contacts within 1.17 times their covalent radii and 0.7 Å of both atoms' shortest: O–Be 4.0 per nm² at 1.58 Å, Zn–S 2.0 per nm² at 2.39 Å, Sb–S 2.0 per nm² at 2.66 Å", "structure": {"cell_A": [[0.0, 4.865, 0.0], [-10.32, 0.0, 0.0], [0.0, 0.0, 53.76]], "symbols": "Be S Be S Be S Be S Be S Be S Be S Be S Be S Be S Be S Be S Be S Be S Be S Be S Be S Be S Be S Be S Be S Be S Be S Be S Be S Be S Be S Be S Be S Be S Be S Be S Be S O Zn O O O Sb Sb O O O O Sb Sb O O O O Zn Zn O O O O Sb Sb O O O O Sb Sb O O O O Zn Zn O O O O Sb Sb O O O O Sb Sb O O O O Zn Zn O O O O Sb Sb O O O O Sb Sb O O O O Zn Zn O O O O Sb Sb O O O O Sb Sb O O O Zn O", "substrate_atoms": 66, "positions_from_the_learned_potential_A": [[-6.88, 4.53, 7.75], [-5.16, 3.59, 7.26], [-5.16, 2.43, 9.01], [-6.88, 1.22, 9.07], [-6.88, 4.86, 10.79], [-5.16, 3.64, 10.76], [-5.16, 2.43, 12.49], [-6.88, 1.22, 12.49], [-6.88, 0.0, 14.21], [-5.16, 3.65, 14.21], [-5.16, 2.43, 15.93], [-6.88, 1.22, 15.93], [-6.88, 0.0, 17.65], [-5.16, 3.65, 17.65], [-5.16, 2.43, 19.37], [-6.88, 1.22, 19.37], [-6.88, 4.86, 21.09], [-5.17, 3.66, 21.04], [-5.14, 2.45, 22.75], [-6.86, 1.2, 22.8], [-6.92, 4.78, 24.5], [-5.14, 3.61, 24.43], [-3.44, 4.53, 7.75], [-1.72, 3.59, 7.26], [-1.72, 2.43, 9.01], [-3.44, 1.22, 9.07], [-3.44, 4.86, 10.79], [-1.72, 3.64, 10.76], [-1.72, 2.43, 12.49], [-3.44, 1.22, 12.49], [-3.44, 0.0, 14.21], [-1.72, 3.65, 14.21], [-1.72, 2.43, 15.93], [-3.44, 1.22, 15.93], [-3.44, 0.0, 17.65], [-1.72, 3.65, 17.65], [-1.72, 2.43, 19.37], [-3.44, 1.22, 19.37], [-3.43, 4.86, 21.06], [-1.71, 3.65, 21.07], [-1.77, 2.48, 22.84], [-3.45, 1.23, 22.71], [-3.36, 0.1, 24.5], [-1.76, 3.68, 24.52], [-0.0, 4.53, 7.75], [-8.6, 3.59, 7.26], [-8.6, 2.43, 9.01], [-10.32, 1.22, 9.07], [-10.32, 4.86, 10.79], [-8.6, 3.64, 10.76], [-8.6, 2.43, 12.49], [0.0, 1.22, 12.49], [-10.32, 0.0, 14.21], [-8.6, 3.65, 14.21], [-8.6, 2.43, 15.93], [-10.32, 1.22, 15.93], [-10.32, 0.0, 17.65], [-8.6, 3.65, 17.65], [-8.6, 2.43, 19.37], [-10.32, 1.22, 19.37], [-0.0, 4.86, 21.09], [-8.6, 3.64, 21.13], [-8.57, 2.34, 22.85], [-0.01, 1.23, 22.82], [-0.05, 4.59, 24.23], [-8.64, 3.55, 24.64], [-2.03, 4.57, 46.5], [-0.21, 3.91, 46.05], [-8.91, 2.93, 46.29], [-9.98, 0.71, 44.98], [-4.79, 0.02, 45.2], [-2.98, 4.15, 44.92], [-8.25, 1.83, 44.88], [-6.47, 2.58, 44.83], [-1.38, 2.95, 44.69], [-2.4, 0.65, 43.67], [-7.57, 0.15, 43.99], [-5.82, 4.07, 43.7], [-0.67, 1.58, 43.49], [-9.23, 2.53, 43.34], [-4.02, 3.14, 43.53], [-0.08, 0.09, 42.34], [-5.3, 0.7, 42.4], [-8.53, 4.07, 42.18], [-3.46, 1.65, 42.21], [-6.71, 3.16, 42.13], [-1.58, 2.52, 42.01], [-7.97, 0.78, 41.01], [-2.82, 0.06, 40.99], [-1.01, 4.06, 40.86], [-6.18, 1.63, 40.86], [-4.44, 2.56, 40.66], [-9.59, 3.14, 40.65], [-0.37, 0.7, 39.68], [-5.54, 0.12, 39.69], [-3.8, 4.06, 39.48], [-8.95, 1.63, 39.48], [-7.16, 2.5, 39.36], [-2.0, 3.19, 39.36], [-8.38, 0.13, 38.27], [-3.22, 0.71, 38.28], [-6.53, 4.06, 38.12], [-1.37, 1.63, 38.12], [-4.67, 3.13, 37.98], [-9.84, 2.55, 37.97], [-5.9, 0.75, 36.89], [-0.73, 0.07, 36.89], [-9.26, 4.06, 36.76], [-4.1, 1.63, 36.77], [-2.37, 2.56, 36.56], [-7.51, 3.14, 36.56], [-8.61, 0.7, 35.59], [-3.47, 0.12, 35.59], [-1.72, 4.06, 35.39], [-6.88, 1.63, 35.39], [-5.08, 2.5, 35.26], [-10.24, 3.19, 35.26], [-6.3, 0.13, 34.17], [-1.14, 0.71, 34.19], [-4.45, 4.06, 34.03], [-9.61, 1.63, 34.03], [-2.59, 3.13, 33.88], [-7.76, 2.55, 33.88], [-3.82, 0.75, 32.8], [-8.97, 0.07, 32.79], [-7.18, 4.06, 32.67], [-2.02, 1.63, 32.67], [-0.29, 2.56, 32.47], [-5.43, 3.14, 32.46], [-6.54, 0.7, 31.5], [-1.39, 0.12, 31.5], [-9.97, 4.06, 31.28], [-4.81, 1.62, 31.33], [-3.01, 2.46, 31.13], [-8.17, 3.21, 31.13], [-4.24, 0.06, 30.17], [-9.42, 0.71, 30.04], [-2.4, 4.03, 29.98], [-7.58, 1.66, 29.94], [-0.54, 3.12, 29.76], [-5.69, 2.54, 29.81], [-1.78, 0.66, 28.74], [-7.01, 0.11, 28.75], [-5.22, 4.1, 28.68], [-10.28, 1.63, 28.51], [-8.58, 2.62, 28.22], [-3.45, 3.25, 28.2], [-4.61, 0.82, 27.66], [-9.64, 0.24, 27.24], [-7.94, 4.2, 27.15], [-2.81, 1.6, 27.36], [-1.04, 2.39, 27.05], [-6.18, 3.2, 27.21], [-7.05, 0.64, 25.88], [-5.49, 1.8, 25.98], [-3.38, 1.25, 25.57]], "relaxed_positions_A": [[-6.88, 4.53, 7.75], [-5.16, 3.59, 7.26], [-5.16, 2.43, 9.01], [-6.88, 1.22, 9.07], [-6.88, 4.86, 10.79], [-5.16, 3.64, 10.76], [-5.16, 2.43, 12.49], [-6.88, 1.22, 12.49], [-6.88, 0.0, 14.21], [-5.16, 3.65, 14.21], [-5.16, 2.43, 15.93], [-6.88, 1.22, 15.93], [-6.88, 0.0, 17.65], [-5.16, 3.65, 17.65], [-5.16, 2.43, 19.37], [-6.88, 1.22, 19.37], [-6.88, 4.86, 21.08], [-5.16, 3.66, 21.05], [-5.13, 2.45, 22.75], [-6.86, 1.19, 22.81], [-6.92, 4.79, 24.51], [-5.14, 3.62, 24.45], [-3.44, 4.53, 7.75], [-1.72, 3.59, 7.26], [-1.72, 2.43, 9.01], [-3.44, 1.22, 9.07], [-3.44, 4.86, 10.79], [-1.72, 3.64, 10.76], [-1.72, 2.43, 12.49], [-3.44, 1.22, 12.49], [-3.44, 0.0, 14.21], [-1.72, 3.65, 14.21], [-1.72, 2.43, 15.93], [-3.44, 1.22, 15.93], [-3.44, 0.0, 17.65], [-1.72, 3.65, 17.65], [-1.72, 2.43, 19.37], [-3.44, 1.22, 19.37], [-3.43, 4.86, 21.06], [-1.71, 3.65, 21.08], [-1.76, 2.48, 22.85], [-3.44, 1.24, 22.72], [-3.34, 0.12, 24.51], [-1.75, 3.69, 24.55], [-0.0, 4.53, 7.75], [-8.6, 3.59, 7.26], [-8.6, 2.43, 9.01], [-10.32, 1.22, 9.07], [-10.32, 4.86, 10.79], [-8.6, 3.64, 10.76], [-8.6, 2.43, 12.49], [0.0, 1.22, 12.49], [-10.32, 0.0, 14.21], [-8.6, 3.65, 14.21], [-8.6, 2.43, 15.93], [-10.32, 1.22, 15.93], [-10.32, 0.0, 17.65], [-8.6, 3.65, 17.65], [-8.6, 2.43, 19.37], [-10.32, 1.22, 19.37], [-0.01, 4.86, 21.09], [-8.6, 3.63, 21.14], [-8.57, 2.33, 22.83], [-0.01, 1.22, 22.84], [-0.04, 4.62, 24.27], [-8.64, 3.55, 24.68], [-2.05, 4.58, 46.51], [-0.22, 3.92, 46.05], [-8.92, 2.94, 46.3], [-10.0, 0.73, 44.99], [-4.8, 0.03, 45.2], [-3.0, 4.16, 44.93], [-8.26, 1.84, 44.89], [-6.49, 2.6, 44.84], [-1.39, 2.96, 44.69], [-2.42, 0.67, 43.68], [-7.58, 0.17, 44.0], [-5.83, 4.09, 43.71], [-0.68, 1.59, 43.5], [-9.25, 2.55, 43.35], [-4.04, 3.15, 43.54], [-0.1, 0.1, 42.35], [-5.31, 0.71, 42.41], [-8.54, 4.08, 42.19], [-3.47, 1.67, 42.22], [-6.72, 3.17, 42.14], [-1.59, 2.54, 42.02], [-7.99, 0.79, 41.02], [-2.83, 0.07, 41.0], [-1.03, 4.07, 40.87], [-6.19, 1.64, 40.87], [-4.46, 2.57, 40.66], [-9.6, 3.15, 40.66], [-0.38, 0.71, 39.69], [-5.55, 0.13, 39.7], [-3.81, 4.07, 39.49], [-8.97, 1.64, 39.49], [-7.17, 2.51, 39.37], [-2.01, 3.2, 39.37], [-8.39, 0.14, 38.28], [-3.23, 0.72, 38.29], [-6.54, 4.07, 38.13], [-1.38, 1.64, 38.13], [-4.68, 3.14, 37.98], [-9.85, 2.56, 37.98], [-5.91, 0.77, 36.9], [-0.74, 0.08, 36.9], [-9.27, 4.07, 36.77], [-4.11, 1.64, 36.78], [-2.38, 2.57, 36.57], [-7.52, 3.15, 36.57], [-8.62, 0.71, 35.6], [-3.48, 0.13, 35.6], [-1.73, 4.07, 35.4], [-6.89, 1.64, 35.4], [-5.09, 2.51, 35.27], [-10.26, 3.2, 35.27], [-6.32, 0.14, 34.18], [-1.15, 0.72, 34.19], [-4.46, 4.07, 34.04], [-9.62, 1.64, 34.04], [-2.61, 3.14, 33.89], [-7.78, 2.56, 33.88], [-3.83, 0.77, 32.8], [-8.99, 0.08, 32.8], [-7.19, 4.07, 32.68], [-2.04, 1.64, 32.68], [-0.3, 2.57, 32.48], [-5.45, 3.15, 32.47], [-6.55, 0.71, 31.51], [-1.4, 0.13, 31.51], [-9.98, 4.08, 31.28], [-4.83, 1.63, 31.33], [-3.02, 2.47, 31.15], [-8.18, 3.22, 31.16], [-4.26, 0.07, 30.19], [-9.43, 0.73, 30.05], [-2.41, 4.04, 29.96], [-7.59, 1.69, 29.92], [-0.54, 3.13, 29.79], [-5.7, 2.56, 29.83], [-1.79, 0.67, 28.74], [-7.02, 0.12, 28.76], [-5.22, 4.11, 28.68], [-10.29, 1.65, 28.51], [-8.6, 2.65, 28.25], [-3.46, 3.25, 28.23], [-4.61, 0.82, 27.68], [-9.63, 0.26, 27.26], [-7.94, 4.22, 27.16], [-2.82, 1.61, 27.37], [-1.06, 2.43, 27.09], [-6.19, 3.2, 27.23], [-7.04, 0.65, 25.91], [-5.49, 1.82, 25.98], [-3.38, 1.28, 25.58]], "largest_force_eV_per_A": 0.033}, "notes_on_the_results": {"warnings": ["ZnSb₂O₆'s bare levels, and so the dipole, are those of its partly filled plane, and may be far from a real surface's. So may the line-up, where the crystals hardly bond.", "The joined cell has rearranged, moving an atom of O in ZnSb₂O₆ by 1.3 Å, and another search could end elsewhere."]}, "run_times": ["structure search with the learned potential PET-MAD and D3 (156 atoms): 507 s on 16 vCPUs (AMD EPYC).", "r²SCAN+rVV10 potentials and edges of a bulk crystal in our DFT code, 2 runs (2 to 18 atoms): 4 to 7 s each on 16 vCPUs (AMD EPYC).", "HSE06 band edges of a bulk crystal in our DFT code, 2 runs (2 to 18 atoms): 6 to 8 s each on 16 vCPUs (AMD EPYC).", "r²SCAN+rVV10 relaxation of a slab in our DFT code, 3 runs (66 to 156 atoms): 29 to 574 s each on 16 vCPUs (AMD EPYC, Intel Xeon).", "r²SCAN+rVV10 single point of a slab in our DFT code, 3 runs (66 to 156 atoms): 35 to 144 s each on 16 vCPUs (Intel Xeon)."]}